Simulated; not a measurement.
{"formula": "Ag2SiTe3", "space_group": "Cc", "property": "Bader charges", "method": {"name": "r²SCAN+rVV10, with Bader's analysis of the density", "program": "our DFT code", "known_error": "In our tests on over 100 crystals, our DFT code's and VASP's mean charges of an element differed by 0.01 e in the median, and by about 0.3 e at most, in perchlorates, where our DFT code's match a calculation with all the electrons."}, "notes": ["A Bader charge is not an oxidation state: in a salt it's usually smaller, and in an alloy it also counts how the atoms share the space.", "Our own script averages the atoms' charges, and gives any maximum of the density on a bond between two like atoms of a non-metal or metalloid to those atoms.", "The values leave out spin–orbit coupling.", "The remaining notes are on the crystal's structure and ground state.", "r²SCAN+rVV10 puts Cu's and Ag's filled d levels too high, so such a compound's gap is typically 0.6 to 1.1 eV too narrow, and can close.", "With spin–orbit coupling a gap in r²SCAN+rVV10 is usually too narrow, so it needn't be nearer the real one than the gap without."], "structure": {"cell": {"a": 7.437, "b": 13.477, "c": 7.401, "beta": 105.96}, "sites": [["Ag", "4a", 0, 0.0955, 0], ["Ag", "4a", 0.0315, 0.2653, 0.5374], ["Si", "4a", 0.0414, 0.42, 0.0416], ["Te", "4a", 0.3875, 0.416, 0.1142], ["Te", "4a", 0.3984, 0.0695, 0.1768], ["Te", "4a", 0.4125, 0.2323, 0.6496]], "relaxed_in": "r²SCAN+rVV10", "starting_structure": "a guess, made by putting other elements into another crystal's structure, and relaxing or resizing it with learned potentials"}, "values": {"mean_charges_e": {"Ag": 0.15, "Si": 0.83, "Te": -0.38}, "mean_basin_volumes_Å3": {"Ag": 24.7, "Si": 17.2, "Te": 37.2}}, "ground_state": {"method": "r²SCAN+rVV10", "program": "our DFT code", "energy_above_hull_meV_per_atom": 21, "magnetic_order": "none"}, "notes_on_the_results": {"notes": ["The remaining notes are on the crystal's structure and ground state.", "Another structure of this formula, one built by analogy with a form of Ag₂SiS₃, in space group P2_1/c, lies 6 meV per atom below the crystal."]}, "run_times": {"this_property": ["Our DFT code, r²SCAN+rVV10 single point with Bader charges (12 atoms, 5×5×5 k-mesh): 13 s on 16 vCPUs (AMD EPYC)."]}}